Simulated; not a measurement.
{"formula": "FrSnS3", "space_group": "P-1", "property": "orbital make-up of the electronic states", "method": {"name": "r²SCAN+rVV10, with Löwdin's projections of the states", "program": "our DFT code", "known_error": "In our tests on 61 crystals, our DFT code and VASP agreed within 0.05 eV on a centre and 1 point on a share nine times in ten, but another choice of orbitals often changes a share by 10 to 60% of itself, and typically moves a centre by 0.1 eV, or by 0.3 for an early metal's d and 0.7 for a metal's p."}, "notes": ["Our DFT code projects the states on free atoms' orbitals, made orthogonal by Löwdin's method, and our own script averages over energy, so counts and shares are approximate.", "A shell's centre is the mean energy of the middle 80% of its filled states, over all its element's atoms, and its marks are the means around their 10% and 90% points. Its count includes its share of the bonds, so a formally empty shell has one too.", "Energies are from the valence-band top, and states are counted down to −17 eV. A shell may have gaps between its marks, so its centre is a mean and needn't be a level. Weight in a distant band can pull a mark far out, and the centre too.", "The shares of the highest filled and the lowest empty state are means over any states that are degenerate with them. Those within 0.3 eV can differ, since a flatter band nearby can outweigh that state.", "The rest of the states lies in shells that aren't named, such as most elements' outer s, or in no orbital, as between the atoms. Most metals' empty p shells aren't projected on, so their neighbours' counts and shares take in part of that weight.", "These states are calculated without spin–orbit coupling, which would split Sn 5p.", "The remaining notes are on the crystal's structure and ground state.", "Nearly all the compounds of Fr from which the hull is built are copies of like elements' compounds, so a missing competing phase is likelier than usual.", "The gap in r²SCAN+rVV10 is typically 20 to 30% too narrow, by our tests."], "structure": {"cell": {"a": 6.831, "b": 7.164, "c": 7.698, "alpha": 93.82, "beta": 115.42, "gamma": 109.34}, "sites": [["Fr", "2i", 0.2316, 0.179, 0.3724], ["Sn", "2i", 0.2238, 0.5148, 0.9263], ["S", "2i", 0.1685, 0.6063, 0.6054], ["S", "2i", 0.2159, 0.6964, 0.1998], ["S", "2i", 0.344, 0.2312, 0.9495]], "relaxed_in": "r²SCAN+rVV10", "starting_structure": "a guess, made by putting other elements into another crystal's structure, with its cell estimated from like compounds, by learned potentials and a fit to DFT's volumes"}, "values": {"filled_shells": {"Sn 5s": {"electrons_per_atom": 1.2, "centre_eV": -7.81, "lower_mark_eV": -13.2, "upper_mark_eV": -4.9}, "Sn 5p": {"electrons_per_atom": 2.0, "centre_eV": null, "lower_mark_eV": null, "upper_mark_eV": -1.8}, "S 3p": {"electrons_per_atom": 4.7, "centre_eV": -1.95, "lower_mark_eV": -5.3, "upper_mark_eV": -0.4}}, "shares_within_0.3_eV_of_the_valence_band_top_percent": {"S 3p": 96, "Sn 5p": 1, "the rest": 3}, "shares_within_0.3_eV_of_the_conduction_band_bottom_percent": {"S 3p": 51, "Sn 5s": 36, "Sn 5p": 3, "the rest": 10}, "shares_of_the_highest_filled_state_percent": {"S 3p": 96, "the rest": 4}, "shares_of_the_lowest_empty_state_percent": {"S 3p": 53, "Sn 5s": 37, "the rest": 9}}, "ground_state": {"method": "r²SCAN+rVV10", "program": "our DFT code", "energy_above_hull_meV_per_atom": 0, "magnetic_order": "none"}, "notes_on_the_results": {"notes": ["Part of Sn 5p lies far down, among the s bands, which pull its lower mark down to −12.4 eV, and can pull its centre too, which comes out at −5.50 eV, so neither is given as a value."]}, "run_times": {"this_property": ["Our DFT code, r²SCAN+rVV10 single point with density of states (10 atoms, 80 k-points, 810-point k-mesh for the density of states): 80 s on 16 vCPUs (Intel Xeon)."]}}